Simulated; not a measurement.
{"formula": "NaVP2S6", "space_group": "Fdd2", "property": "Bader charges", "method": {"name": "r²SCAN, with Bader's analysis of the density", "program": "our DFT code", "known_error": "In our tests on over 100 crystals, our DFT code's and VASP's mean charges of an element differed by 0.01 e in the median, and by about 0.3 e at most, in perchlorates, where our DFT code's match a calculation with all the electrons."}, "notes": ["A Bader charge is not an oxidation state: in a salt it's usually smaller, and in an alloy it also counts how the atoms share the space.", "Our own script averages the atoms' charges, and gives any maximum of the density on a bond between two like atoms of a non-metal or metalloid to those atoms.", "The remaining notes are on the crystal's structure and ground state.", "r²SCAN can choose the wrong magnetic order, or give one to a crystal that really has none."], "caution": "The crystal's structure or ground state is in some doubt; see the notes after the results.", "values": {"mean_charges_e": {"Na": 0.88, "V": 1.55, "P": 1.31, "S": -0.84}, "mean_basin_volumes_Å3": {"Na": 10.0, "V": 10.0, "P": 10.9, "S": 32.1}}, "structure": {"cell": {"a": 8.082, "b": 11.127, "c": 21.215}, "sites": [["Na", "8a", 0, 0, 0], ["V", "8a", 0, 0, 0.3362], ["P", "16b", 0.112, 0.4419, 0.6726], ["S", "16b", 0.0073, 0.2776, 0.8468], ["S", "16b", 0.0279, 0.2345, 0.5055], ["S", "16b", 0.0275, 0.2705, 0.6628]], "relaxed_in": "r²SCAN", "starting_structure": "a guess, made by putting other elements into another crystal's structure, and relaxing or resizing it with learned potentials"}, "ground_state": {"method": "r²SCAN", "program": "our DFT code", "energy_above_hull_meV_per_atom": 0, "magnetic_order": "ferromagnetic"}, "notes_on_the_results": {"notes": ["The remaining notes are on the crystal's structure and ground state.", "Without a U, the gap in r²SCAN of a compound with moments on an open d shell can be several times too narrow."]}, "run_times": {"this_property": ["Our DFT code, r²SCAN single point with Bader charges (20 atoms, 96 k-points, spin-polarised): 56 s on 16 vCPUs (Intel Xeon)."]}}